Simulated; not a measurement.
{"subject": "Diffusion of S along the Σ11 (113)[1-10] symmetric tilt boundary of Cu (fcc)", "series": ["Solutes and the host's own atoms diffusing along the Σ11 (113)[1-10] symmetric tilt boundary of Cu (fcc), in which the moving element changes", "Diffusion of S along grain boundaries of Cu (fcc), in which the boundary changes", "Diffusion of S along the Σ11 (113)[1-10] symmetric tilt boundary of metals, in which the host changes"], "method": "Plane-wave PAW r²SCAN, at a cutoff of 450 eV, with no spin–orbit coupling, zero-point energy, tunnelling or entropy. The periodic cell has 176 sites and one defect, 9.8 Å from its images. Its size is fixed, as are the atoms at its second boundary, 12.0 Å away. The perfect crystal's cell has 108 sites, and meshes that are about as dense. A learned potential proposed the defect's forms and the hops between them, some of several atoms at once, within about 4.5 Å of the boundary. An optimiser of ours then relaxed on r²SCAN's forces the forms that might be lowest, and the forms and saddles of the lowest routes, aiming at 0.03 eV/Å, on 4 k-points and with a Gaussian smearing of 0.25 eV. Those runs had no spin. Each relaxed hop was traced from end to end, in steps that move no atom by more than about 1 Å, so a short one may have no points but its ends and its top. No frequencies were calculated. Each energy is a single point on 30 k-points, with a search for lower electronic states, extrapolated from a smearing of 0.15 eV. There the program solves a few k-points and interpolates to the rest, and the search's trials take a coarser mesh. The other methods are such single points on r²SCAN's deciding structures, on 30 k-points, scaled to their own volume of Cu: PBEsol (360 eV, lengths × 0.9964) and RPBE (360 eV, lengths × 1.0269). Lengths, charges and moments are r²SCAN's. A route is a chain of hops that carries S on without end, at least partly along the named direction, and its migration barrier is its highest point over that defect's lowest form. A guest and its vacancy or extra atom travel together, within about half the cell's width, so routes on which they part are left out. Each activation energy counts from the lowest state in its own cell, so where the boundary binds the mover it can have a higher one than the crystal and still carry more. An activation energy adds the cost of forming that defect from the lowest state of S in the same cell, with the host's atoms taken from or given to the perfect crystal.", "known_errors": "In random cases without a gap, a second search, twice as hard and on another potential, changed the easiest direction's value by 0.03 eV on average (2% of the mean value), and by over 0.1 eV in 4 of 32, and the other direction's by 0.02 eV on average (1% of the mean value), and by over 0.1 eV in 3 of 32. In tests, mostly of metals' grain boundaries, a new search in a cell of about twice the area changed the easiest direction's value by 0.15 eV on average (8% of the mean value), and by over 0.1 eV in 7 of 12, and the other direction's by 0.13 eV on average (6% of the mean value), and by over 0.1 eV in 3 of 11. One ordered boundary or interface at 0 K isn't a real one, which is more disordered and has many routes.", "lab_check": "This sort missed its lab check, of activation energies in metals. Differences between guests in one metal were off by 0.41 eV, or 148% of their measured size. Differences between metals' self-diffusion were off by 0.50 eV, or 54% of their measured size. Most guests' measurements are of the triple product, which includes segregation, and were compared with the route's top over the guest in the perfect crystal. The median of three of our higher-energy boundaries stood for a polycrystal. Each was taken in its easiest direction, though a real polycrystal needs the harder ones too.", "clean_boundary": {"method": "r²SCAN", "crystal": "fcc", "sigma": 11, "disorientation_deg": 50.48, "energy_J_m2": 0.348, "excess_volume_A": 0.14, "work_of_separation_J_m2": 3.36, "roomiest_hole_radius_A": 1.92, "roomiest_hole_radius_in_the_bulk_A": 1.79, "repeat_in_coincidence_cells": 1, "found_by": "A search of 2,376 trials on interatomic potentials, ranked by the learned PET-MAD, varied the grains' slide, the boundary's number of atoms and its repeat, at the crystal's composition. r²SCAN relaxed the lowest candidates, and this is the lowest of those that ended soundly, or the simplest that ties with it."}, "in_the_perfect_crystal": [{"defect": "S on a site", "searched": {"PET-MAD": {"starts": 5, "forms": 1}, "r²SCAN": {"forms": 1}}, "forms": [{"form": "A", "S": {"neighbours_A": {"Cu": [2.55, 2.55, 2.55, 2.56, 2.56, 2.56, 2.56, 2.56, 2.57, 2.57, 2.57, 2.57]}, "next_atom_beyond_those_A": 3.59, "Voronoi_volume_A3": 11.9, "from_the_nearest_Cu_site_A": 0.01, "Bader_charge_e": -0.75}, "over_the_lowest_form_eV": {"r²SCAN": 0.0}}], "lowest_form_over_the_lowest_state_of_S_here_eV": {"r²SCAN": 0.0, "PBEsol": 0.0, "RPBE": 0.0}}, {"defect": "S in place of Cu, with one Cu vacancy", "searched": {"PET-MAD": {"starts": 20, "forms": 5, "paths": 9}, "r²SCAN": {"forms": 1, "paths": 2}}, "forms": [{"form": "A", "S": {"neighbours_A": {"Cu": [2.4, 2.4, 2.41, 2.41, 2.55, 2.58, 2.7, 2.71, 2.72, 2.72, 2.81]}, "next_atom_beyond_those_A": 3.39, "Voronoi_volume_A3": 13.1, "from_the_nearest_Cu_site_A": 0.29, "Bader_charge_e": -0.74}, "emptiest_Cu_site_before_it_was_emptied": {"neighbours_A": {"Cu": [2.53, 2.53, 2.53, 2.53, 2.53, 2.53, 2.53, 2.53, 2.53, 2.53, 2.53, 2.53]}, "next_atom_beyond_those_A": 3.58, "Voronoi_volume_A3": 11.4}, "nearest_atom_to_that_site_now_A": 2.24, "S_to_that_A": 2.24, "over_the_lowest_form_eV": {"r²SCAN": 0.0}}], "lowest_form_over_the_lowest_state_of_S_here_eV": {"r²SCAN": 0.73, "PBEsol": 0.87, "RPBE": 0.64}, "main_hops": [{"hop": 1, "between_forms": ["A", "A"], "atoms_that_move_A": [["S", 1.96]], "S_at_the_top": {"neighbours_A": {"Cu": [2.25, 2.26, 2.29, 2.29]}, "next_atom_beyond_those_A": 2.73, "Voronoi_volume_A3": 14.4, "Bader_charge_e": -0.71}, "top_over_its_two_ends_eV": {"r²SCAN": [0.2, 0.2]}, "top_over_the_lowest_form_eV": {"r²SCAN": 0.2}}, {"hop": 2, "between_forms": ["A", "A"], "atoms_that_move_A": [["Cu", 2.5]], "Cu_at_the_top": {"neighbours_A": {"S": [2.25], "Cu": [2.34, 2.36, 2.36, 2.75, 2.75, 2.75, 2.76]}, "next_atom_beyond_those_A": 3.29, "Voronoi_volume_A3": 14.5, "Bader_charge_e": 0.2}, "top_over_its_two_ends_eV": {"r²SCAN": [0.74, 0.74]}, "top_over_the_lowest_form_eV": {"r²SCAN": 0.74}}], "lowest_route_in_any_direction": {"hops_in_a_repeat": 4, "repeat_A": 2.53, "highest_hop": 2, "migration_barrier_eV": {"r²SCAN": 0.74, "PBEsol": 0.74, "RPBE": 0.64}}}, {"defect": "S as an interstitial, or on a site beside an interstitial Cu atom", "not_calculated": "The learned potential put this defect's forms, and any routes that it found, over 1 eV above another's."}], "at_the_boundary": [{"defect": "S on a site", "searched": {"PET-MAD": {"starts": 21, "forms": 5}, "r²SCAN": {"forms": 2}}, "forms": [{"form": "A", "S": {"height_A": 1.27, "neighbours_A": {"Cu": [2.38, 2.43, 2.45, 2.47, 2.49, 2.53, 2.54, 2.59, 2.6, 2.77, 2.79]}, "next_atom_beyond_those_A": 3.46, "Voronoi_volume_A3": 12.1, "from_the_nearest_Cu_site_A": 0.11, "Bader_charge_e": -0.76}, "over_the_lowest_form_eV": {"r²SCAN": 0.0}}], "lowest_form_over_the_lowest_state_of_S_here_eV": {"r²SCAN": 0.0, "PBEsol": 0.0, "RPBE": 0.0}}, {"defect": "S in place of Cu, with one Cu vacancy", "searched": {"PET-MAD": {"starts": 142, "forms": 113, "paths": 246}, "r²SCAN": {"forms": 8, "paths": 8, "further_tops_looked_at": 3}}, "forms": [{"form": "A", "S": {"height_A": 0.73, "neighbours_A": {"Cu": [2.28, 2.3, 2.3, 2.42, 2.49, 2.49, 2.56]}, "next_atom_beyond_those_A": 3.22, "Voronoi_volume_A3": 14.0, "from_the_nearest_Cu_site_A": 1.36, "Bader_charge_e": -0.75}, "emptiest_Cu_site_before_it_was_emptied": {"height_A": 1.19, "neighbours_A": {"Cu": [2.39, 2.49, 2.51, 2.51, 2.51, 2.51, 2.53, 2.53, 2.57, 2.59, 2.59]}, "next_atom_beyond_those_A": 3.48, "Voronoi_volume_A3": 11.8}, "nearest_atom_to_that_site_now_A": 1.39, "S_to_that_A": 1.39, "over_the_lowest_form_eV": {"r²SCAN": 0.0}}, {"form": "B", "S": {"height_A": 1.09, "neighbours_A": {"Cu": [2.47, 2.5, 2.52, 2.55, 2.55, 2.59, 2.59, 2.6, 2.6, 2.63]}, "next_atom_beyond_those_A": 3.41, "Voronoi_volume_A3": 14.0, "from_the_nearest_Cu_site_A": 0.13, "Bader_charge_e": -0.73}, "emptiest_Cu_site_before_it_was_emptied": {"height_A": 1.19, "neighbours_A": {"Cu": [2.39, 2.49, 2.51, 2.51, 2.51, 2.51, 2.53, 2.53, 2.57, 2.59, 2.59]}, "next_atom_beyond_those_A": 3.48, "Voronoi_volume_A3": 11.8}, "nearest_atom_to_that_site_now_A": 2.29, "S_to_that_A": 2.29, "over_the_lowest_form_eV": {"r²SCAN": 0.31}}, {"form": "C", "S": {"height_A": 0.13, "neighbours_A": {"Cu": [2.45, 2.47, 2.51, 2.54, 2.56, 2.58, 2.59, 2.67, 2.69, 2.7, 2.72]}, "next_atom_beyond_those_A": 3.56, "Voronoi_volume_A3": 13.1, "from_the_nearest_Cu_site_A": 0.14, "Bader_charge_e": -0.76}, "emptiest_Cu_site_before_it_was_emptied": {"height_A": 1.19, "neighbours_A": {"Cu": [2.39, 2.49, 2.51, 2.51, 2.51, 2.51, 2.53, 2.53, 2.57, 2.59, 2.59]}, "next_atom_beyond_those_A": 3.48, "Voronoi_volume_A3": 11.8}, "nearest_atom_to_that_site_now_A": 2.2, "S_to_that_A": 2.5, "over_the_lowest_form_eV": {"r²SCAN": 0.36}}, {"form": "D", "S": {"height_A": 1.27, "neighbours_A": {"Cu": [2.35, 2.36, 2.37, 2.48, 2.49, 2.56, 2.57, 2.6, 2.85, 2.86]}, "next_atom_beyond_those_A": 3.42, "Voronoi_volume_A3": 13.2, "from_the_nearest_Cu_site_A": 0.19, "Bader_charge_e": -0.74}, "emptiest_Cu_site_before_it_was_emptied": {"height_A": 0.0, "neighbours_A": {"Cu": [2.53, 2.53, 2.57, 2.57, 2.57, 2.57, 2.57, 2.57, 2.59, 2.59, 2.59, 2.59]}, "next_atom_beyond_those_A": 3.6, "Voronoi_volume_A3": 12.1}, "nearest_atom_to_that_site_now_A": 2.45, "S_to_that_A": 2.45, "over_the_lowest_form_eV": {"r²SCAN": 0.42}}, {"form": "E", "S": {"height_A": 1.04, "neighbours_A": {"Cu": [2.28, 2.3, 2.4, 2.4, 2.45, 2.56, 2.59, 2.84, 2.89, 2.89, 2.95]}, "next_atom_beyond_those_A": 3.3, "Voronoi_volume_A3": 12.3, "from_the_nearest_Cu_site_A": 0.52, "Bader_charge_e": -0.76}, "emptiest_Cu_site_before_it_was_emptied": {"height_A": 1.19, "neighbours_A": {"Cu": [2.39, 2.49, 2.51, 2.51, 2.51, 2.51, 2.53, 2.53, 2.57, 2.59, 2.59]}, "next_atom_beyond_those_A": 3.48, "Voronoi_volume_A3": 11.8}, "nearest_atom_to_that_site_now_A": 2.15, "S_to_that_A": 3.02, "over_the_lowest_form_eV": {"r²SCAN": 0.42}}, {"form": "F", "S": {"height_A": 0.27, "neighbours_A": {"Cu": [2.39, 2.4, 2.48, 2.49, 2.52, 2.62, 2.69, 2.7, 2.78, 2.84, 2.85]}, "next_atom_beyond_those_A": 3.43, "Voronoi_volume_A3": 13.5, "from_the_nearest_Cu_site_A": 0.28, "Bader_charge_e": -0.75}, "emptiest_Cu_site_before_it_was_emptied": {"height_A": 2.2, "neighbours_A": {"Cu": [2.49, 2.51, 2.51, 2.53, 2.53, 2.54, 2.54, 2.54, 2.54, 2.55, 2.57, 2.57]}, "next_atom_beyond_those_A": 3.55, "Voronoi_volume_A3": 11.5}, "nearest_atom_to_that_site_now_A": 2.32, "S_to_that_A": 2.32, "over_the_lowest_form_eV": {"r²SCAN": 0.49}}], "lowest_form_over_the_lowest_state_of_S_here_eV": {"r²SCAN": 0.47, "PBEsol": 0.65, "RPBE": 0.4}, "main_hops": [{"hop": 1, "between_forms": ["D", "C"], "atoms_that_move_A": [["S", 2.37]], "S_at_the_top": {"height_A": 0.79, "neighbours_A": {"Cu": [2.21, 2.21, 2.35, 2.38]}, "next_atom_beyond_those_A": 2.69, "Voronoi_volume_A3": 14.8, "Bader_charge_e": -0.69}, "top_over_its_two_ends_eV": {"r²SCAN": [0.2, 0.25]}, "top_over_the_lowest_form_eV": {"r²SCAN": 0.62}}, {"hop": 2, "between_forms": ["E", "B"], "atoms_that_move_A": [["Cu", 2.63]], "Cu_at_the_top": {"height_A": 1.0, "neighbours_A": {"S": [2.35], "Cu": [2.37, 2.38, 2.41, 2.5, 2.75, 2.75, 2.76, 2.77]}, "next_atom_beyond_those_A": 3.35, "Voronoi_volume_A3": 14.1, "Bader_charge_e": 0.16}, "top_over_its_two_ends_eV": {"r²SCAN": [0.38, 0.49]}, "top_over_the_lowest_form_eV": {"r²SCAN": 0.8}}, {"hop": 3, "between_forms": ["D", "B"], "atoms_that_move_A": [["Cu", 2.5]], "Cu_at_the_top": {"height_A": 0.5, "neighbours_A": {"S": [2.2], "Cu": [2.39, 2.4]}, "next_atom_beyond_those_A": 2.74, "Voronoi_volume_A3": 15.6, "Bader_charge_e": 0.25}, "top_over_its_two_ends_eV": {"r²SCAN": [0.5, 0.6]}, "top_over_the_lowest_form_eV": {"r²SCAN": 0.91}}, {"hop": 4, "between_forms": ["one that isn't listed", "B"], "atoms_that_move_A": [["Cu", 2.54]], "Cu_at_the_top": {"height_A": 0.63, "neighbours_A": {"S": [2.26], "Cu": [2.35, 2.35, 2.5, 2.64, 2.65, 2.67]}, "next_atom_beyond_those_A": 3.19, "Voronoi_volume_A3": 15.0, "Bader_charge_e": 0.19}, "top_over_the_lowest_form_eV": {"r²SCAN": 0.96}}, {"hop": 5, "between_forms": ["F", "C"], "atoms_that_move_A": [["Cu", 2.42]], "Cu_at_the_top": {"height_A": 1.59, "neighbours_A": {"S": [2.29], "Cu": [2.37, 2.37, 2.38]}, "next_atom_beyond_those_A": 2.74, "Voronoi_volume_A3": 14.7, "Bader_charge_e": 0.19}, "top_over_its_two_ends_eV": {"r²SCAN": [0.52, 0.64]}, "top_over_the_lowest_form_eV": {"r²SCAN": 1.01}}], "lowest_route_along_[1-10]": {"highest_hop": 2, "migration_barrier_eV": {"r²SCAN": 0.8, "PBEsol": 0.73, "RPBE": 0.69}}, "lowest_route_along_[33-2]": {"hops_in_a_repeat": 6, "repeat_A": {"[1-10]": 1.26, "[33-2]": 4.19}, "highest_hop": 5, "migration_barrier_eV": {"r²SCAN": 1.01, "PBEsol": 0.96, "RPBE": 0.89}}}, {"defect": "S as an interstitial, or on a site beside an interstitial Cu atom", "searched": {"PET-MAD": {"starts": 122, "forms": 16, "paths": 148}, "r²SCAN": {"forms": 3, "paths": 5, "further_tops_looked_at": 8}}, "forms": [{"form": "A", "S": {"height_A": 0.0, "neighbours_A": {"Cu": [2.18, 2.18, 2.18, 2.18, 2.18, 2.18, 2.48, 2.48]}, "next_atom_beyond_those_A": 2.9, "Voronoi_volume_A3": 9.3, "from_the_nearest_Cu_site_A": 1.87, "Bader_charge_e": -0.86}, "over_the_lowest_form_eV": {"r²SCAN": 0.0}}, {"form": "B", "S": {"height_A": 1.32, "neighbours_A": {"Cu": [2.12, 2.18, 2.18, 2.24, 2.27]}, "next_atom_beyond_those_A": 2.62, "Voronoi_volume_A3": 10.8, "from_the_nearest_Cu_site_A": 0.83, "Bader_charge_e": -0.76}, "Cu_atom_farthest_off_a_site": {"height_A": 0.46, "neighbours_A": {"S": [2.12], "Cu": [2.25, 2.27, 2.29, 2.35, 2.38, 2.42]}, "next_atom_beyond_those_A": 2.69, "Voronoi_volume_A3": 10.6, "from_the_nearest_Cu_site_A": 1.34}, "S_to_that_A": 2.12, "host_atoms_well_off_their_sites": 1, "over_the_lowest_form_eV": {"r²SCAN": 0.77}}, {"form": "C", "S": {"height_A": 0.0, "neighbours_A": {"Cu": [2.11, 2.16, 2.16, 2.28, 2.28, 2.43]}, "next_atom_beyond_those_A": 2.78, "Voronoi_volume_A3": 10.8, "from_the_nearest_Cu_site_A": 0.92, "Bader_charge_e": -0.77}, "Cu_atom_farthest_off_a_site": {"height_A": 0.0, "neighbours_A": {"S": [2.11], "Cu": [2.27, 2.27, 2.28, 2.45, 2.45, 2.45, 2.46]}, "next_atom_beyond_those_A": 3.1, "Voronoi_volume_A3": 10.9, "from_the_nearest_Cu_site_A": 1.24}, "S_to_that_A": 2.11, "host_atoms_well_off_their_sites": 1, "over_the_lowest_form_eV": {"r²SCAN": 0.77}}], "lowest_form_over_the_lowest_state_of_S_here_eV": {"r²SCAN": 0.59, "PBEsol": 0.62, "RPBE": 0.47}, "main_hops": [{"hop": 1, "between_forms": ["C", "C"], "atoms_that_move_A": [["S", 2.07], ["Cu", 1.28], ["Cu", 1.28]], "S_at_the_top": {"height_A": 0.0, "neighbours_A": {"Cu": [2.11, 2.12, 2.19, 2.19, 2.37, 2.37]}, "next_atom_beyond_those_A": 3.19, "Voronoi_volume_A3": 11.3, "Bader_charge_e": -0.73}, "top_over_its_two_ends_eV": {"r²SCAN": [0.35, 0.35]}, "top_over_the_lowest_form_eV": {"r²SCAN": 1.12}}, {"hop": 2, "between_forms": ["B", "A"], "atoms_that_move_A": [["S", 3.59], ["Cu", 1.29]], "S_at_the_top": {"height_A": 1.03, "neighbours_A": {"Cu": [2.04, 2.1, 2.13, 2.25, 2.46, 2.52]}, "next_atom_beyond_those_A": 2.66, "Voronoi_volume_A3": 10.8, "Bader_charge_e": -0.75}, "top_over_its_two_ends_eV": {"r²SCAN": [0.71, 1.48]}, "top_over_the_lowest_form_eV": {"r²SCAN": 1.48}}], "lowest_route_along_[1-10]": {"hops_in_a_repeat": 2, "repeat_A": {"[1-10]": 2.53, "[33-2]": 0.0}, "highest_hop": 1, "migration_barrier_eV": {"r²SCAN": 1.12, "PBEsol": 1.22, "RPBE": 0.96}}, "lowest_route_along_[33-2]": {"hops_in_a_repeat": 3, "repeat_A": {"[1-10]": 1.26, "[33-2]": 4.19}, "highest_hop": 2, "migration_barrier_eV": {"r²SCAN": 1.48, "PBEsol": 1.55, "RPBE": 1.27}}}], "result": {"in the perfect crystal": {"carried_in_r²SCAN_by": "S in place of Cu, with one Cu vacancy", "activation_energy_eV": {"r²SCAN": 1.47, "PBEsol": 1.61, "RPBE": 1.28}}, "along [1-10]": {"carried_in_r²SCAN_by": "S in place of Cu, with one Cu vacancy", "activation_energy_eV": {"r²SCAN": 1.27, "PBEsol": 1.37, "RPBE": 1.09}}, "along [33-2]": {"carried_in_r²SCAN_by": "S in place of Cu, with one Cu vacancy", "activation_energy_eV": {"r²SCAN": 1.48, "PBEsol": 1.61, "RPBE": 1.29}}, "segregation_energy_eV_negative_if_bound": {"r²SCAN": -0.37, "PBEsol": -0.34, "RPBE": -0.3}, "easiest_top_over_the_lowest_state_in_the_perfect_crystal_eV": {"r²SCAN": 0.9, "PBEsol": 1.03, "RPBE": 0.79}, "easiest_direction_less_the_perfect_crystal_eV": {"r²SCAN": -0.2, "PBEsol": -0.24, "RPBE": -0.19}, "agreement": "The methods agree on the sign. In r²SCAN, PBEsol and RPBE the activation energy is lower along the boundary. They span 0.05 eV, or 21% of the largest.", "with_the_segregation_energy_counted": {"about": "That difference plus the segregation energy is the change in the activation energy of the flux of S, while it's dilute and in equilibrium with the perfect crystal. A strongly bound one soon fills its sites, and then gains less.", "easiest_direction_less_the_perfect_crystal_eV": {"r²SCAN": -0.57, "PBEsol": -0.58, "RPBE": -0.49}, "agreement": "The methods agree on the sign. In r²SCAN, PBEsol and RPBE that flux has a lower activation energy along the boundary. They span 0.09 eV, or 16% of the largest."}, "log10_rates": {"about": "The common logarithm of (kT/h) exp(−E/kT), per second, with that activation energy as E. The prefactor is assumed, and entropies and correlation are left out, so it may be off by a few powers of ten.", "at_100_C": {"easiest direction": {"r²SCAN": -4.3, "PBEsol": -5.6, "RPBE": -1.8, "spread": 3.8}, "perfect crystal": {"r²SCAN": -7.0, "PBEsol": -8.9, "RPBE": -4.4, "spread": 4.5}}, "at_400_C": {"easiest direction": {"r²SCAN": 3.6, "PBEsol": 2.9, "RPBE": 5.0, "spread": 2.1}, "perfect crystal": {"r²SCAN": 2.1, "PBEsol": 1.1, "RPBE": 3.6, "spread": 2.5}}}}, "structures": {"of": "S in place of Cu, with one Cu vacancy, at the boundary, relaxed in r²SCAN", "cell_A": [[5.0567, -8.3857, 0.0], [5.0567, 8.3857, 0.0], [0.0, 0.0, 24.0057]], "boundary_at_z_A": 12.0, "symbols": "Cu Cu Cu Cu Cu Cu Cu Cu Cu Cu Cu Cu Cu Cu Cu Cu Cu Cu Cu Cu Cu Cu Cu Cu Cu Cu Cu Cu Cu Cu Cu Cu Cu Cu Cu Cu Cu Cu Cu Cu Cu Cu Cu Cu Cu Cu Cu Cu Cu Cu Cu Cu Cu Cu Cu Cu Cu Cu Cu Cu Cu Cu Cu Cu Cu Cu Cu Cu Cu Cu Cu Cu Cu Cu Cu Cu Cu Cu Cu Cu Cu Cu Cu Cu Cu Cu Cu Cu Cu Cu Cu Cu Cu Cu Cu Cu Cu Cu Cu Cu Cu Cu Cu Cu Cu Cu Cu Cu Cu Cu Cu Cu Cu Cu Cu Cu Cu Cu Cu Cu Cu Cu Cu Cu Cu Cu Cu Cu Cu Cu Cu Cu Cu Cu Cu Cu Cu Cu Cu Cu Cu Cu Cu Cu Cu Cu Cu Cu Cu Cu Cu Cu Cu Cu Cu Cu Cu Cu Cu Cu Cu Cu Cu Cu Cu Cu Cu Cu Cu Cu Cu Cu Cu Cu S", "lowest_form_A": [[3.16, 2.12, 0.0], [1.9, 0.2, 1.2], [1.9, 0.2, 22.81], [5.69, 2.12, 0.0], [4.42, 0.2, 1.2], [4.42, 0.2, 22.81], [6.95, 6.31, 0.0], [5.69, 4.39, 1.2], [5.69, 4.39, 22.81], [6.95, -2.08, 0.0], [5.69, -4.0, 1.2], [5.69, -4.0, 22.81], [8.22, 2.12, 0.0], [6.95, 0.2, 1.2], [6.95, 0.2, 22.81], [9.48, 6.31, 0.0], [8.22, 4.39, 1.2], [8.22, 4.39, 22.81], [9.48, -2.08, 0.0], [8.22, -4.0, 1.2], [8.22, -4.0, 22.81], [10.75, 2.12, 0.0], [9.48, 0.2, 1.2], [9.48, 0.2, 22.81], [1.9, 2.47, 2.21], [0.64, 0.57, 3.33], [3.17, 2.86, 4.39], [1.91, 0.96, 5.48], [1.91, 3.25, 6.57], [0.65, 1.34, 7.64], [3.17, 3.63, 8.8], [1.89, 1.72, 9.82], [0.61, 2.0, 12.0], [1.83, 3.96, 13.1], [1.91, 1.69, 14.19], [3.18, 3.6, 15.26], [0.65, 1.32, 16.37], [1.91, 3.23, 17.45], [1.9, 0.94, 18.52], [3.17, 2.84, 19.62], [0.64, 0.57, 20.68], [1.9, 2.47, 21.8], [4.42, 2.47, 2.21], [3.16, 0.57, 3.33], [5.69, 2.86, 4.39], [4.43, 0.96, 5.48], [4.43, 3.25, 6.57], [3.17, 1.37, 7.66], [5.7, 3.62, 8.7], [4.46, 1.71, 9.81], [3.18, 1.98, 11.99], [4.53, 3.95, 13.09], [4.45, 1.69, 14.19], [5.69, 3.61, 15.3], [3.18, 1.33, 16.36], [4.43, 3.23, 17.46], [4.43, 0.94, 18.52], [5.69, 2.85, 19.63], [3.16, 0.56, 20.67], [4.42, 2.47, 21.8], [5.69, 6.67, 2.2], [4.43, 4.76, 3.32], [6.96, 7.05, 4.37], [5.7, 5.15, 5.47], [5.7, 7.44, 6.52], [4.44, 5.52, 7.63], [6.98, 7.81, 8.66], [5.73, 5.9, 9.78], [5.71, 8.16, 10.8], [4.47, 6.29, 11.98], [5.71, 8.15, 13.2], [5.71, 5.88, 14.2], [6.97, 7.8, 15.33], [4.43, 5.51, 16.37], [5.7, 7.42, 17.47], [5.7, 5.13, 18.53], [6.96, 7.04, 19.63], [4.43, 4.76, 20.68], [5.69, 6.66, 21.8], [5.69, -1.72, 2.2], [4.43, -3.62, 3.33], [6.96, -1.34, 4.37], [5.7, -3.24, 5.47], [5.7, -0.95, 6.52], [4.44, -2.86, 7.62], [6.96, -0.57, 8.66], [5.68, -2.48, 9.78], [5.7, -0.22, 10.8], [4.44, -2.14, 12.0], [5.71, -0.24, 13.2], [5.71, -2.5, 14.2], [6.97, -0.59, 15.33], [4.44, -2.87, 16.38], [5.7, -0.97, 17.47], [5.7, -3.25, 18.53], [6.96, -1.35, 19.63], [4.43, -3.63, 20.68], [5.69, -1.72, 21.8], [6.95, 2.47, 2.21], [5.69, 0.57, 3.33], [8.22, 2.85, 4.37], [6.96, 0.95, 5.48], [6.96, 3.24, 6.53], [5.7, 1.34, 7.63], [8.23, 3.62, 8.69], [6.97, 1.72, 9.8], [6.94, 3.98, 10.81], [5.76, 2.0, 12.0], [7.0, 3.97, 13.2], [6.98, 1.7, 14.21], [8.24, 3.61, 15.34], [5.7, 1.32, 16.37], [6.96, 3.22, 17.46], [6.96, 0.94, 18.53], [8.22, 2.84, 19.62], [5.69, 0.56, 20.68], [6.96, 2.47, 21.8], [8.22, 6.67, 2.2], [6.96, 4.76, 3.33], [9.48, 7.05, 4.37], [8.23, 5.15, 5.47], [8.23, 7.44, 6.53], [6.97, 5.52, 7.62], [9.49, 7.81, 8.66], [8.23, 5.89, 9.81], [8.24, 8.17, 10.8], [6.98, 6.24, 12.0], [8.24, 8.16, 13.2], [8.24, 5.9, 14.21], [9.5, 7.8, 15.33], [6.96, 5.51, 16.37], [8.23, 7.42, 17.47], [8.23, 5.13, 18.53], [9.49, 7.04, 19.63], [6.96, 4.76, 20.68], [8.22, 6.66, 21.8], [8.22, -1.72, 2.2], [6.96, -3.62, 3.32], [9.49, -1.34, 4.37], [8.23, -3.24, 5.47], [8.23, -0.96, 6.52], [6.97, -2.86, 7.63], [9.5, -0.57, 8.66], [8.23, -2.41, 9.74], [8.24, -0.18, 10.8], [6.95, -2.09, 11.99], [8.24, -0.21, 13.2], [8.24, -2.5, 14.2], [9.5, -0.59, 15.33], [6.97, -2.88, 16.37], [8.23, -0.97, 17.47], [8.23, -3.25, 18.53], [9.49, -1.35, 19.63], [6.96, -3.63, 20.68], [8.22, -1.72, 21.8], [9.48, 2.47, 2.21], [8.22, 0.57, 3.33], [10.76, 2.86, 4.39], [9.49, 0.95, 5.48], [9.49, 3.24, 6.53], [8.23, 1.34, 7.63], [10.76, 3.62, 8.7], [9.5, 1.72, 9.8], [9.53, 3.98, 10.82], [8.24, 2.08, 12.0], [9.48, 3.97, 13.2], [9.5, 1.7, 14.21], [10.78, 3.6, 15.3], [8.23, 1.32, 16.37], [9.5, 3.22, 17.46], [9.49, 0.94, 18.53], [10.75, 2.84, 19.62], [8.22, 0.56, 20.68], [9.48, 2.47, 21.8], [3.18, 4.29, 11.27]], "top_of_the_easiest_route_A": [[3.16, 2.12, 0.0], [1.9, 0.2, 1.2], [1.9, 0.2, 22.81], [5.69, 2.12, 0.0], [4.42, 0.2, 1.2], [4.42, 0.2, 22.81], [6.95, 6.31, 0.0], [5.69, 4.39, 1.2], [5.69, 4.39, 22.81], [6.95, -2.08, 0.0], [5.69, -4.0, 1.2], [5.69, -4.0, 22.81], [8.22, 2.12, 0.0], [6.95, 0.2, 1.2], [6.95, 0.2, 22.81], [9.48, 6.31, 0.0], [8.22, 4.39, 1.2], [8.22, 4.39, 22.81], [9.48, -2.08, 0.0], [8.22, -4.0, 1.2], [8.22, -4.0, 22.81], [10.75, 2.12, 0.0], [9.48, 0.2, 1.2], [9.48, 0.2, 22.81], [1.9, 2.47, 2.21], [0.64, 0.56, 3.33], [3.18, 2.84, 4.38], [1.92, 0.93, 5.48], [1.93, 3.22, 6.55], [0.65, 1.3, 7.63], [3.21, 3.59, 8.74], [1.92, 1.66, 9.79], [0.66, 2.04, 12.02], [3.19, 3.99, 13.01], [1.95, 1.8, 14.16], [3.17, 3.66, 15.37], [0.66, 1.37, 16.36], [1.89, 3.26, 17.48], [1.9, 0.97, 18.53], [3.16, 2.86, 19.64], [0.63, 0.58, 20.68], [1.89, 2.48, 21.8], [4.43, 2.47, 2.21], [3.17, 0.56, 3.33], [5.7, 2.84, 4.39], [4.44, 0.94, 5.48], [4.45, 3.22, 6.56], [3.19, 1.31, 7.64], [5.73, 3.59, 8.71], [4.49, 1.65, 9.79], [4.6, 3.94, 10.94], [3.25, 1.84, 11.94], [4.43, 1.81, 14.15], [5.66, 3.64, 15.32], [3.17, 1.36, 16.36], [4.43, 3.25, 17.49], [4.42, 0.96, 18.53], [5.69, 2.86, 19.64], [3.16, 0.58, 20.68], [4.42, 2.47, 21.8], [5.7, 6.66, 2.2], [4.44, 4.75, 3.33], [6.97, 7.03, 4.37], [5.71, 5.13, 5.48], [5.72, 7.41, 6.53], [4.46, 5.5, 7.65], [6.98, 7.77, 8.68], [5.74, 5.87, 9.83], [5.72, 8.15, 10.82], [4.45, 6.25, 12.07], [5.72, 8.2, 13.22], [5.66, 5.91, 14.22], [6.96, 7.83, 15.34], [4.43, 5.55, 16.41], [5.7, 7.45, 17.48], [5.69, 5.16, 18.55], [6.96, 7.06, 19.64], [4.42, 4.77, 20.68], [5.69, 6.67, 21.8], [5.7, -1.72, 2.2], [4.43, -3.63, 3.33], [6.97, -1.35, 4.37], [5.72, -3.26, 5.47], [5.72, -0.98, 6.52], [4.47, -2.89, 7.63], [7.0, -0.62, 8.69], [5.73, -2.5, 9.81], [5.73, -0.26, 10.82], [4.44, -2.13, 12.02], [5.69, -0.21, 13.22], [5.7, -2.5, 14.21], [6.95, -0.55, 15.36], [4.42, -2.85, 16.37], [5.68, -0.94, 17.48], [5.68, -3.23, 18.54], [6.95, -1.33, 19.64], [4.42, -3.62, 20.68], [5.69, -1.72, 21.8], [6.96, 2.47, 2.21], [5.7, 0.56, 3.33], [8.23, 2.84, 4.38], [6.98, 0.94, 5.47], [6.98, 3.22, 6.54], [5.73, 1.3, 7.63], [8.26, 3.58, 8.67], [6.99, 1.68, 9.8], [7.06, 3.95, 10.82], [5.76, 2.0, 12.0], [6.83, 3.98, 13.19], [6.96, 1.72, 14.21], [8.2, 3.63, 15.32], [5.68, 1.36, 16.36], [6.95, 3.25, 17.47], [6.95, 0.96, 18.53], [8.22, 2.86, 19.62], [5.69, 0.57, 20.68], [6.95, 2.47, 21.8], [8.22, 6.66, 2.2], [6.96, 4.75, 3.33], [9.5, 7.03, 4.37], [8.24, 5.13, 5.48], [8.25, 7.41, 6.53], [6.99, 5.5, 7.64], [9.53, 7.77, 8.67], [8.27, 5.86, 9.79], [8.24, 8.09, 10.78], [6.97, 6.23, 12.02], [8.22, 8.16, 13.21], [8.2, 5.9, 14.21], [9.48, 7.83, 15.33], [6.95, 5.54, 16.38], [8.22, 7.44, 17.47], [8.22, 5.16, 18.53], [9.48, 7.05, 19.64], [6.96, 4.77, 20.68], [8.22, 6.67, 21.8], [8.22, -1.72, 2.2], [6.97, -3.63, 3.33], [9.5, -1.36, 4.37], [8.25, -3.26, 5.47], [8.25, -0.98, 6.53], [7.0, -2.88, 7.62], [9.51, -0.62, 8.69], [8.28, -2.52, 9.84], [8.25, -0.24, 10.83], [6.98, -2.13, 12.07], [8.23, -0.2, 13.22], [8.22, -2.41, 14.3], [9.5, -0.54, 15.36], [6.94, -2.84, 16.4], [8.22, -0.94, 17.49], [8.21, -3.23, 18.55], [9.48, -1.33, 19.64], [6.95, -3.62, 20.68], [8.22, -1.72, 21.8], [9.49, 2.47, 2.2], [8.23, 0.56, 3.33], [10.77, 2.84, 4.38], [9.51, 0.93, 5.47], [9.51, 3.21, 6.52], [8.25, 1.3, 7.63], [10.77, 3.58, 8.65], [9.5, 1.67, 9.8], [9.55, 3.96, 10.81], [8.26, 2.06, 12.02], [9.42, 3.99, 13.2], [9.52, 1.73, 14.21], [10.77, 3.64, 15.28], [8.23, 1.35, 16.38], [9.49, 3.25, 17.46], [9.49, 0.97, 18.53], [10.74, 2.86, 19.63], [8.22, 0.58, 20.67], [9.48, 2.47, 21.8], [2.05, 3.93, 10.96]]}, "run_times": ["search for forms and paths on the learned potential PET-MAD, 16 runs (107 to 177 atoms): 2 to 5,277 s each on 8 vCPUs (AMD EPYC, Intel Xeon).", "search for forms and paths on the learned potential PET-MAD, 2 runs (175 to 177 atoms): 1,016 to 2,775 s each on 16 vCPUs (AMD EPYC).", "r²SCAN relaxations of forms, paths and saddles in the DFT code, 29 runs (107 to 177 atoms): 102 to 1,259 s each on 8 vCPUs (AMD EPYC).", "r²SCAN single point, with a search for lower electronic states, in the DFT code, 4 runs (108 to 176 atoms): 371 to 847 s each on 16 vCPUs (AMD EPYC).", "PBEsol stresses of the perfect crystal, for its lattice, in the DFT code (1 atoms): 4 s on 16 vCPUs (AMD EPYC).", "PBEsol single point, with a search for lower electronic states, in the DFT code, 8 runs (175 to 177 atoms): 25 to 36 s each on one H200.", "RPBE stresses of the perfect crystal, for its lattice, in the DFT code (1 atoms): 5 s on 16 vCPUs (AMD EPYC).", "RPBE single point, with a search for lower electronic states, in the DFT code, 4 runs (175 to 176 atoms): 26 to 30 s each on one H100.", "r²SCAN relaxations of forms, paths and saddles in the DFT code, 3 runs (175 to 177 atoms): 121 to 1,177 s each on 16 vCPUs (AMD EPYC).", "r²SCAN single point, with a search for lower electronic states, in the DFT code, 17 runs (107 to 177 atoms): 30 to 70 s each on one H200.", "r²SCAN single point, with a search for lower electronic states, in the DFT code, 2 runs (107 to 175 atoms): 41 to 61 s each on one H100.", "RPBE single point, with a search for lower electronic states, in the DFT code, 4 runs (175 to 177 atoms): 25 to 29 s each on one H200.", "PBEsol single point, with a search for lower electronic states, in the DFT code (176 atoms): 521 s on 16 vCPUs (AMD EPYC).", "RPBE single point, with a search for lower electronic states, in the DFT code (176 atoms): 469 s on 16 vCPUs (AMD EPYC).", "PBEsol single point, with a search for lower electronic states, in the DFT code, 4 runs (107 to 108 atoms): 311 to 346 s each on 8 vCPUs (AMD EPYC).", "RPBE single point, with a search for lower electronic states, in the DFT code, 4 runs (107 to 108 atoms): 335 to 354 s each on 8 vCPUs (AMD EPYC)."]}